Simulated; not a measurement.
{"series": "Single impacts of Ar on a rearranged form of amorphous Si₃N₄ with F and NH, along the normal, aimed at point 2 of an evenly scattered sequence", "what_changes": "the impact's energy", "about": "These values are gathered from the members' own records, and the series may have further members that aren't given here. A pair of members is compared in the methods that have both. The methods disagree on it if two put it in opposite orders, each by more than any stated margin, and it's otherwise too close to tell if one is within that margin. Signs are counted likewise. A percentage is null where the mean size is within the margin. Agreement between methods doesn't show that they're right.", "quantities": [{"quantity": "the projectile's greatest depth beneath the host's highest atom, in Å", "methods_and_checks": ["Each value is from one trajectory of a neutral atom into a slab at rest, by Born–Oppenheimer dynamics in VASP in the functional that is named. It hasn't been checked against measurements."], "members": [{"member": "25 eV", "note": "Its own record lists a doubt.", "r²SCAN": 2.57}, {"member": "50 eV", "note": "Its own record lists a doubt.", "r²SCAN": 4.64}]}, {"quantity": "the greatest kinetic energy of any of the slab's atoms, in eV", "methods_and_checks": ["Each value is from one trajectory of a neutral atom into a slab at rest, by Born–Oppenheimer dynamics in VASP in the functional that is named. It hasn't been checked against measurements."], "members": [{"member": "25 eV", "note": "Its own record lists a doubt.", "r²SCAN": 5.47}, {"member": "50 eV", "note": "Its own record lists a doubt.", "r²SCAN": 8.54}]}, {"quantity": "the potential energy at the step with the greatest force on the projectile, in eV", "methods_and_checks": ["Single points in VASP on structures from one r²SCAN trajectory for each member, counted from the slab at rest and the projectile far away. All the methods share those structures, and what an impact leaves is partly chance, so their agreement doesn't make a jump between members a trend. No such energy has been checked against a measurement."], "members": [{"member": "25 eV", "note": "Its own record lists a doubt.", "r²SCAN": 8.04, "r²SCAN+rVV10": 7.87, "PBEsol": 7.47, "RPBE": 8.52}, {"member": "50 eV", "note": "Its own record lists a doubt.", "r²SCAN": 11.43, "r²SCAN+rVV10": 11.25, "PBEsol": 10.63, "RPBE": 11.78}], "agreement": {"margin": 0.2, "all methods": {"on_each_member's_sign": {"agree": 2, "disagree": 0}, "on_each_pair's_order": {"agree": 1, "disagree": 0}}, "r²SCAN+rVV10 against r²SCAN": {"on_each_member's_sign": {"agree": 2, "disagree": 0}, "on_each_pair's_order": {"agree": 1, "disagree": 0}, "mean_difference": -0.175, "mean_absolute_difference_as_percent_of_the_mean_size": 1.8, "mean_absolute_difference_in_changes_between_members_as_percent_of_their_mean_size": 0.3}, "PBEsol against r²SCAN": {"on_each_member's_sign": {"agree": 2, "disagree": 0}, "on_each_pair's_order": {"agree": 1, "disagree": 0}, "mean_difference": -0.685, "mean_absolute_difference_as_percent_of_the_mean_size": 7.0, "mean_absolute_difference_in_changes_between_members_as_percent_of_their_mean_size": 6.8}, "RPBE against r²SCAN": {"on_each_member's_sign": {"agree": 2, "disagree": 0}, "on_each_pair's_order": {"agree": 1, "disagree": 0}, "mean_difference": 0.415, "mean_absolute_difference_as_percent_of_the_mean_size": 4.3, "mean_absolute_difference_in_changes_between_members_as_percent_of_their_mean_size": 3.8}}}]}